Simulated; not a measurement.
{"material": "Pm-3m FeCo(110) on P-3m1 La₂O₃(01-11)", "family": "metals on semiconductors and insulators", "design": {"substrate": "La2O3", "film": "FeCo", "fit": 1}, "method": "One abrupt interface between two stoichiometric slabs in vacuum, at 0 K, with the film strained to the substrate. Indices are on the axes of each space group's standard setting. Each crystal was relaxed beforehand in r²SCAN+rVV10 in VASP. The learned potential PET-MAD ranked its faces and endings, and with D3 chose the arrangement, and but for magnetic metals and some other magnets set the film's thinning and inner displacements and each slab's far face, which DFT holds as they are. r²SCAN+rVV10 in our DFT code (PAW, 480 eV, dipole correction) relaxed up to 6 Å on each side of the interface, and the same atoms of each slab alone, for up to three pairs of endings. The values are those of the pair with the highest work of separation less the cost of its two cuts, which is the potential's less what the bare slabs gain in DFT. Band edges are those of the unstrained bulk crystals in HSE06, plus any spin–orbit shift from r²SCAN in VASP, lined up by the atoms' potentials in each slab's middle, and followed to the interface along any field there.", "check_against_measurements": {"summary": "The barriers were compared with published measurements on 249 pairs, whatever face was measured and with a pair's two barriers related by its measured gap, and were 0.45 eV off for electrons and 0.53 for holes (root mean square), with the largest misses on wide gaps. Their differences between two substrates under one metal beat predicting none, though for electrons only narrowly without the gaps of over 5 eV, but those between two metals on one substrate didn't: they were 0.44 eV off against 0.38, though 70% of those measured at 0.2 eV or more had the right sign. The works were compared with those of 62 pairs, mostly from liquid drops on ceramics or glass and then raised by 28% (the median by which the solid metals' calculated surface energies exceed their liquids' measured surface tensions), and were 0.76 J/m² too high on average, most of all on nitrides, SiC and diamond, and their differences were worse than predicting none (1.04 against 0.54 J/m²). The dipole is unchecked. Where two metals' barriers were calculated to differ by 0.65 eV or more, the measured difference was typically a third of that, so a ranking of metals is the calculation's, and may not hold in real contacts. The 25 electron barriers that were calculated at 0.6 eV or less, with 1.5 eV or more for holes, were 0.5 eV too low on average. About a fifth of the library was added after this comparison: most of its magnets, ordered alloys and semimetals, every crystal of over 24 atoms, and those with Pr, Nd or a noble gas. Eleven electron barriers with those metals, seven of them Cr's, were then 0.77 eV off, or 0.43 without Cr on BN, which was 2.2 eV too low. Three more were stopped unfinished.", "properties": {"electron barrier": {"bar": "missed, with an error in a change of substrate of 0.63 eV, against a bar of 0.40 and 1.31 for predicting no change", "least_change_taken_as_resolved": "0.65 eV"}, "hole barrier": {"bar": "missed, with an error in a change of substrate of 0.80 eV, against a bar of 0.40 and 1.71 for predicting no change", "least_change_taken_as_resolved": "0.8 eV"}}, "failed": {"a barrier's change between two metals on one substrate": "an error of 0.44 eV, against a bar of 0.40 and 0.38 for predicting no change", "work of separation": "an error in a change of 1.04 J/m², against a bar of 0.45 and 0.54 for predicting no change"}}, "known_limit": "Against measurements of liquid metals on crystals with a gap, this method's works of separation did worse than predicting no change. They are those of ideal, clean faces, and can be many times the measured ones, above all on diamond, SiC and nitrides.", "warnings": ["Nothing tests how far the two crystals would react in time, or whether this interface could be grown. Other faces, endings or oxygen contents can give very different values."], "substrate": {"formula": "La2O3", "space_group": "P-3m1", "lattice_lengths_A": [3.924, 3.924, 6.077], "face": "(01-11)", "cells_in_the_ending": 1, "outer_planes_before_relaxing": "O, LaO at 0.8 Å, La at 1.2 Å, O at 1.9 Å", "on_the_relaxed_bare_face": "each element's outermost atom lies at a depth of 0.0 Å for O and 0.6 Å for La", "hse06_gap_eV": 5.27, "r2scan_rvv10_gap_without_spin_orbit_coupling_eV": 4.18, "spin_orbit_coupling_included": true, "bare_ionisation_energy_eV": 5.92, "bare_electron_affinity_eV": 0.65}, "film": {"formula": "FeCo", "space_group": "Pm-3m", "lattice_lengths_A": [2.828, 2.828, 2.828], "face": "(110)", "cells_in_the_ending": 1, "outer_planes_before_relaxing": "FeCo, FeCo at 2.0 Å", "on_the_relaxed_bare_face": "each element's outermost atom lies at a depth of 0.0 Å for Fe and 0.1 Å for Co", "note": "The lattice lengths are the unstrained crystal's, and the bare levels the strained film's.", "bare_work_function_eV": 5.06}, "fit": "5 cells of FeCo(110) on 2 of La₂O₃(01-11), with [1-10] along [2-1-10], in 54.6 Å² and 130 atoms; the film is strained by −1.5% and −1.9% in the plane and +1.9% along its normal", "values": {"electron_barrier_eV": 2.21, "hole_barrier_eV": 3.07, "work_of_separation_J_per_m2": 1.39, "shortest_distance_across_A": 1.91, "interface_dipole_eV": 2.21}, "standard_errors": {}, "definitions": {"electron_barrier_eV": "The substrate's conduction edge less the Fermi level.", "hole_barrier_eV": "The Fermi level less the substrate's valence edge.", "work_of_separation_J_per_m2": "The energy to part the interface into two relaxed slabs, with the film still strained.", "shortest_distance_across_A": "The shortest distance between an atom of the substrate and one of the film.", "interface_dipole_eV": "How far joining raises the film's levels against the substrate's, from where a common vacuum level puts them."}, "search": ["the learned potential PET-MAD, with D3's dispersion, relaxed 32 placings, and has a work of separation of 1.60 J/m² for this one", "La₂O₃ ends, before relaxing and in one cell of its face, in O, LaO at 0.8 Å, La at 1.2 Å, O at 1.9 Å", "FeCo ends, before relaxing and in one cell of its face, in FeCo, FeCo at 2.0 Å", "the potential has no spin, and was given Cr in place of Fe and Ni in place of Co", "in the search, ferromagnetic FeCo kept its bulk's structure throughout"], "other_endings": [], "bonding": "shortest distance across 1.91 Å (Fe–O, the film's atom first); contacts within 1.17 times their covalent radii and 0.7 Å of both atoms' shortest: Fe–O 5.5 per nm² at 1.91–2.19 Å, Co–O 1.8 per nm² at 2.01 Å, Co–La 7.3 per nm² at 3.04–3.73 Å, Fe–La 5.5 per nm² at 3.30–3.80 Å", "structure": {"cell_A": [[3.924, 0.0, 0.0], [0.0, 13.926, 0.0], [0.0, 0.0, 44.8]], "symbols": "O La O La O O La O La O O La O La O O La O La O O La O La O O La O La O O La O La O O La O La O O La O La O O La O La O O La O La O O La O La O O La O La O O La O La O Fe Co Fe Co Fe Co Fe Co Fe Co Fe Co Fe Co Fe Co Fe Co Fe Co Fe Co Fe Co Fe Co Fe Co Fe Co Fe Co Fe Co Fe Co Fe Co Fe Co Fe Co Fe Co Fe Co Fe Co Fe Co Fe Co Fe Co Fe Co Fe Co Fe Co", "substrate_atoms": 70, "positions_from_the_learned_potential_A": [[1.96, 5.97, 6.53], [3.92, 4.84, 7.11], [1.97, 2.83, 7.54], [3.92, 1.05, 7.67], [1.96, 13.87, 8.32], [0.0, 4.35, 9.38], [1.96, 3.18, 10.01], [3.92, 1.31, 10.22], [0.0, 6.43, 10.6], [1.96, 5.31, 11.24], [1.96, 2.65, 12.33], [0.0, 1.53, 13.0], [0.0, 6.63, 13.26], [1.96, 4.78, 13.52], [0.0, 3.65, 14.19], [3.92, 0.99, 15.3], [0.0, 6.83, 15.97], [1.96, 4.98, 16.23], [3.92, 3.12, 16.49], [1.96, 1.99, 17.16], [3.92, 6.3, 18.27], [1.96, 5.17, 18.93], [0.0, 3.32, 19.19], [1.96, 1.46, 19.46], [0.0, 0.34, 20.12], [1.78, 4.64, 21.23], [3.73, 3.49, 21.94], [1.76, 1.78, 22.26], [1.73, 6.73, 22.43], [3.7, 5.6, 23.07], [3.52, 3.07, 24.38], [1.52, 2.07, 25.1], [0.48, 13.76, 24.84], [3.43, 5.33, 25.39], [1.44, 4.19, 26.23], [3.92, 12.93, 6.53], [1.96, 11.8, 7.11], [0.0, 9.79, 7.54], [1.96, 8.01, 7.67], [3.92, 6.9, 8.32], [1.96, 11.31, 9.38], [3.92, 10.14, 10.01], [1.96, 8.27, 10.22], [1.96, 13.4, 10.6], [0.0, 12.28, 11.24], [3.92, 9.62, 12.33], [1.96, 8.49, 13.0], [1.96, 13.6, 13.26], [3.92, 11.74, 13.52], [1.96, 10.62, 14.19], [1.96, 7.96, 15.3], [1.96, 13.79, 15.97], [0.0, 11.94, 16.23], [1.96, 10.09, 16.49], [0.0, 8.96, 17.16], [1.96, 13.26, 18.27], [0.0, 12.13, 18.93], [1.96, 10.28, 19.19], [3.92, 8.43, 19.46], [1.96, 7.3, 20.12], [0.21, 11.56, 21.23], [2.17, 10.46, 21.98], [0.2, 8.75, 22.46], [0.3, 13.71, 22.37], [2.25, 12.57, 23.01], [2.27, 10.17, 24.47], [0.36, 8.98, 25.04], [1.58, 6.99, 24.92], [2.48, 12.41, 25.32], [0.72, 11.12, 26.81], [3.25, 1.38, 38.27], [1.29, 2.77, 38.27], [1.29, 1.38, 36.24], [3.25, 2.77, 36.24], [3.25, 1.38, 34.2], [1.29, 2.77, 34.2], [1.29, 1.38, 32.16], [3.25, 2.77, 32.16], [3.25, 1.38, 30.13], [1.29, 2.77, 30.13], [1.29, 1.38, 28.09], [3.25, 2.77, 28.09], [3.25, 4.16, 38.27], [1.29, 5.55, 38.27], [1.29, 4.16, 36.24], [3.25, 5.55, 36.24], [3.25, 4.16, 34.2], [1.29, 5.55, 34.2], [1.29, 4.16, 32.16], [3.25, 5.55, 32.16], [3.25, 4.16, 30.13], [1.29, 5.55, 30.13], [1.29, 4.16, 28.09], [3.25, 5.55, 28.09], [3.25, 6.95, 38.27], [1.29, 8.34, 38.27], [1.29, 6.95, 36.24], [3.25, 8.34, 36.24], [3.25, 6.95, 34.2], [1.29, 8.34, 34.2], [1.29, 6.95, 32.16], [3.25, 8.34, 32.16], [3.25, 6.95, 30.13], [1.29, 8.34, 30.13], [1.29, 6.95, 28.09], [3.25, 8.34, 28.09], [3.25, 9.73, 38.27], [1.29, 11.12, 38.27], [1.29, 9.73, 36.24], [3.25, 11.12, 36.24], [3.25, 9.73, 34.2], [1.29, 11.12, 34.2], [1.29, 9.73, 32.16], [3.25, 11.12, 32.16], [3.25, 9.73, 30.13], [1.29, 11.12, 30.13], [1.29, 9.73, 28.09], [3.25, 11.12, 28.09], [3.25, 12.52, 38.27], [1.29, 13.91, 38.27], [1.29, 12.52, 36.24], [3.25, 13.91, 36.24], [3.25, 12.52, 34.2], [1.29, 13.91, 34.2], [1.29, 12.52, 32.16], [3.25, 13.91, 32.16], [3.25, 12.52, 30.13], [1.29, 13.91, 30.13], [1.29, 12.52, 28.09], [3.25, 13.91, 28.09]], "relaxed_positions_A": [[1.96, 5.97, 6.53], [3.92, 4.84, 7.11], [1.97, 2.83, 7.54], [3.92, 1.05, 7.67], [1.96, 13.87, 8.32], [0.0, 4.35, 9.38], [1.96, 3.18, 10.01], [3.92, 1.31, 10.22], [0.0, 6.43, 10.6], [1.96, 5.31, 11.24], [1.96, 2.65, 12.33], [0.0, 1.53, 13.0], [0.0, 6.63, 13.26], [1.96, 4.78, 13.52], [0.0, 3.65, 14.19], [3.92, 0.99, 15.3], [0.0, 6.83, 15.97], [1.96, 4.98, 16.23], [3.92, 3.12, 16.49], [1.96, 1.99, 17.16], [3.92, 6.3, 18.27], [1.96, 5.17, 18.93], [0.0, 3.32, 19.19], [1.96, 1.46, 19.46], [0.0, 0.34, 20.12], [1.82, 4.59, 21.22], [3.77, 3.45, 21.94], [1.8, 1.7, 22.23], [1.77, 6.71, 22.44], [3.75, 5.56, 23.07], [3.6, 2.97, 24.33], [1.6, 1.98, 25.07], [0.35, 13.75, 24.88], [3.51, 5.28, 25.38], [1.55, 4.13, 26.08], [3.92, 12.93, 6.53], [1.96, 11.8, 7.11], [0.0, 9.79, 7.54], [1.96, 8.01, 7.67], [3.92, 6.9, 8.32], [1.96, 11.31, 9.38], [3.92, 10.14, 10.01], [1.96, 8.27, 10.22], [1.96, 13.4, 10.6], [0.0, 12.28, 11.24], [3.92, 9.62, 12.33], [1.96, 8.49, 13.0], [1.96, 13.6, 13.26], [3.92, 11.74, 13.52], [1.96, 10.62, 14.19], [1.96, 7.96, 15.3], [1.96, 13.79, 15.97], [0.0, 11.94, 16.23], [1.96, 10.09, 16.49], [0.0, 8.96, 17.16], [1.96, 13.26, 18.27], [0.0, 12.13, 18.93], [1.96, 10.28, 19.19], [3.92, 8.43, 19.46], [1.96, 7.3, 20.12], [0.15, 11.53, 21.23], [2.12, 10.43, 21.99], [0.16, 8.69, 22.4], [0.22, 13.68, 22.42], [2.17, 12.53, 23.07], [2.23, 10.09, 24.46], [0.31, 8.92, 25.08], [1.67, 7.01, 24.87], [2.38, 12.3, 25.39], [0.51, 11.1, 26.71], [3.23, 1.35, 38.35], [1.27, 2.74, 38.35], [1.27, 1.35, 36.31], [3.23, 2.74, 36.31], [3.23, 1.35, 34.28], [1.27, 2.74, 34.28], [1.27, 1.35, 32.27], [3.24, 2.75, 32.28], [3.24, 1.36, 30.26], [1.28, 2.75, 30.26], [1.27, 1.31, 28.28], [3.27, 2.7, 28.34], [3.23, 4.14, 38.35], [1.27, 5.53, 38.35], [1.27, 4.14, 36.31], [3.23, 5.53, 36.31], [3.23, 4.14, 34.28], [1.27, 5.53, 34.28], [1.27, 4.14, 32.25], [3.24, 5.53, 32.27], [3.25, 4.13, 30.23], [1.29, 5.52, 30.25], [1.34, 4.13, 27.97], [3.28, 5.57, 28.39], [3.23, 6.92, 38.35], [1.27, 8.31, 38.35], [1.27, 6.92, 36.31], [3.23, 8.31, 36.31], [3.23, 6.92, 34.28], [1.27, 8.31, 34.28], [1.27, 6.92, 32.25], [3.23, 8.31, 32.27], [3.24, 6.93, 30.26], [1.28, 8.32, 30.24], [1.3, 6.95, 28.18], [3.24, 8.31, 28.33], [3.23, 9.71, 38.35], [1.27, 11.1, 38.35], [1.27, 9.71, 36.31], [3.23, 11.1, 36.31], [3.23, 9.71, 34.28], [1.27, 11.1, 34.28], [1.27, 9.71, 32.26], [3.23, 11.09, 32.27], [3.23, 9.71, 30.24], [1.27, 11.09, 30.25], [1.28, 9.72, 28.14], [3.23, 11.09, 28.32], [3.23, 12.49, 38.35], [1.27, 13.88, 38.35], [1.27, 12.49, 36.31], [3.23, 13.88, 36.31], [3.23, 12.49, 34.28], [1.27, 13.88, 34.28], [1.27, 12.48, 32.27], [3.23, 13.88, 32.28], [3.23, 12.48, 30.25], [1.27, 13.87, 30.28], [1.23, 12.5, 28.22], [3.2, 13.89, 28.35]], "largest_force_eV_per_A": 0.072}, "run_times": ["structure search with the learned potential PET-MAD and D3 (130 atoms): 152 s on 16 vCPUs (AMD EPYC).", "r²SCAN+rVV10 potentials and edges of a bulk crystal in our DFT code (5 atoms): 6 s on 16 vCPUs (AMD EPYC).", "HSE06 band edges of a bulk crystal in our DFT code (5 atoms): 7 s on 16 vCPUs (AMD EPYC).", "r²SCAN+rVV10 relaxation of a slab in our DFT code, 3 runs (60 to 130 atoms): 66 to 3,079 s each on 16 vCPUs (AMD EPYC, Intel Xeon).", "r²SCAN+rVV10 single point of a slab in our DFT code (130 atoms): 358 s on 60 vCPUs (Intel Xeon).", "r²SCAN+rVV10 single point of a slab in our DFT code, 2 runs (60 to 70 atoms): 31 to 60 s each on 16 vCPUs (AMD EPYC, Intel Xeon).", "r²SCAN+rVV10 single point of a slab in our DFT code, with no result as it stopped with an error, 2 runs: 787 to 883 s each on 16 vCPUs (Intel Xeon)."]}